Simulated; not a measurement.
{"material": "I4₁/amd Mo₂N(001) on Ibam SiSe₂(010)", "family": "metals on semiconductors and insulators", "design": {"substrate": "SiSe2", "film": "Mo2N", "fit": 1}, "method": "One abrupt interface between two stoichiometric slabs in vacuum, at 0 K, with the film strained to the substrate. Indices are on the axes of each space group's standard setting. Each crystal was relaxed beforehand in r²SCAN+rVV10 in VASP. The learned potential PET-MAD ranked its faces and endings, and with D3 chose the arrangement, and but for magnetic metals and some other magnets set the film's thinning and inner displacements and each slab's far face, which DFT holds as they are. r²SCAN+rVV10 in our DFT code (PAW, 480 eV, dipole correction) relaxed up to 6 Å on each side of the interface, and the same atoms of each slab alone, for up to three pairs of endings. The values are those of the pair with the highest work of separation less the cost of its two cuts, which is the potential's less what the bare slabs gain in DFT. Band edges are those of the unstrained bulk crystals in HSE06, plus any spin–orbit shift from r²SCAN in VASP, lined up by the atoms' potentials in each slab's middle, and followed to the interface along any field there.", "check_against_measurements": {"summary": "The barriers were compared with published measurements on 249 pairs, whatever face was measured and with a pair's two barriers related by its measured gap, and were 0.45 eV off for electrons and 0.53 for holes (root mean square), with the largest misses on wide gaps. Their differences between two substrates under one metal beat predicting none, though for electrons only narrowly without the gaps of over 5 eV, but those between two metals on one substrate didn't: they were 0.44 eV off against 0.38, though 70% of those measured at 0.2 eV or more had the right sign. The works were compared with those of 62 pairs, mostly from liquid drops on ceramics or glass and then raised by 28% (the median by which the solid metals' calculated surface energies exceed their liquids' measured surface tensions), and were 0.76 J/m² too high on average, most of all on nitrides, SiC and diamond, and their differences were worse than predicting none (1.04 against 0.54 J/m²). The dipole is unchecked. Where two metals' barriers were calculated to differ by 0.65 eV or more, the measured difference was typically a third of that, so a ranking of metals is the calculation's, and may not hold in real contacts. The 25 electron barriers that were calculated at 0.6 eV or less, with 1.5 eV or more for holes, were 0.5 eV too low on average. About a fifth of the library was added after this comparison: most of its magnets, ordered alloys and semimetals, every crystal of over 24 atoms, and those with Pr, Nd or a noble gas. Eleven electron barriers with those metals, seven of them Cr's, were then 0.77 eV off, or 0.43 without Cr on BN, which was 2.2 eV too low. Three more were stopped unfinished.", "properties": {"electron barrier": {"bar": "missed, with an error in a change of substrate of 0.63 eV, against a bar of 0.40 and 1.31 for predicting no change", "least_change_taken_as_resolved": "0.65 eV"}, "hole barrier": {"bar": "missed, with an error in a change of substrate of 0.80 eV, against a bar of 0.40 and 1.71 for predicting no change", "least_change_taken_as_resolved": "0.8 eV"}}, "failed": {"a barrier's change between two metals on one substrate": "an error of 0.44 eV, against a bar of 0.40 and 0.38 for predicting no change", "work of separation": "an error in a change of 1.04 J/m², against a bar of 0.45 and 0.54 for predicting no change"}}, "known_limit": "Against measurements of liquid metals on crystals with a gap, this method's works of separation did worse than predicting no change. They are those of ideal, clean faces, and can be many times the measured ones, above all on diamond, SiC and nitrides. Our DFT code often warns that a k-mesh, which is shifted off Γ, lacks the crystal's symmetry. For 107 bulk crystals with that warning, the HSE06 gaps were within 0.1 eV of VASP's. Its effect on the slabs is untested.", "warnings": ["Nothing tests how far the two crystals would react in time, or whether this interface could be grown. Other faces, endings or oxygen contents can give very different values."], "substrate": {"formula": "SiSe2", "space_group": "Ibam", "lattice_lengths_A": [6.008, 9.642, 5.851], "face": "(010)", "cells_in_the_ending": 1, "outer_planes_before_relaxing": "Se₂, Si₂ at 1.2 Å, Se₂ at 2.4 Å", "on_the_relaxed_bare_face": "each element's outermost atom lies at a depth of 0.0 Å for Se and 1.2 Å for Si", "hse06_gap_eV": 2.66, "r2scan_rvv10_gap_without_spin_orbit_coupling_eV": 2.04, "spin_orbit_coupling_included": true, "bare_ionisation_energy_eV": 6.21, "bare_electron_affinity_eV": 3.56}, "film": {"formula": "Mo2N", "space_group": "I4_1/amd", "lattice_lengths_A": [4.255, 4.255, 7.913], "face": "(001)", "cells_in_the_ending": 1, "outer_planes_before_relaxing": "Mo₂N, Mo₂N at 2.1 Å", "on_the_relaxed_bare_face": "each element's outermost atom lies at a depth of 0.0 Å for N and 0.3 Å for Mo", "note": "The lattice lengths are the unstrained crystal's, and the bare levels the strained film's.", "bare_work_function_eV": 3.75}, "fit": "2 cells of Mo₂N(001) on 1 of SiSe₂(010), with [1-10] along [001], in 35.1 Å² and 60 atoms; the film is strained by −0.2% and −2.8% in the plane and +3.4% along its normal", "values": {"electron_barrier_eV": 1.43, "hole_barrier_eV": 1.22, "work_of_separation_J_per_m2": 1.59, "shortest_distance_across_A": 2.56, "interface_dipole_eV": -1.24}, "standard_errors": {}, "definitions": {"electron_barrier_eV": "The substrate's conduction edge less the Fermi level.", "hole_barrier_eV": "The Fermi level less the substrate's valence edge.", "work_of_separation_J_per_m2": "The energy to part the interface into two relaxed slabs, with the film still strained.", "shortest_distance_across_A": "The shortest distance between an atom of the substrate and one of the film.", "interface_dipole_eV": "How far joining raises the film's levels against the substrate's, from where a common vacuum level puts them."}, "search": ["the learned potential PET-MAD, with D3's dispersion, relaxed 32 placings, and has a work of separation of 1.82 J/m² for this one", "SiSe₂ ends, before relaxing and in one cell of its face, in Se₂, Si₂ at 1.2 Å, Se₂ at 2.4 Å", "Mo₂N ends, before relaxing and in one cell of its face, in Mo₂N, Mo₂N at 2.1 Å"], "other_endings": [], "bonding": "shortest distance across 2.56 Å (Mo–Si, the film's atom first); contacts within 1.17 times their covalent radii and 0.7 Å of both atoms' shortest: Mo–Si 5.7 per nm² at 2.56–2.57 Å, Mo–Se 17.1 per nm² at 2.64–2.77 Å", "structure": {"cell_A": [[5.851, 0.0, 0.0], [0.0, 6.008, 0.0], [0.0, 0.0, 43.2]], "symbols": "Se Se Si Si Se Se Se Se Si Si Se Se Se Se Si Si Se Se Se Se Si Si Se Se Mo N Mo Mo N Mo Mo N Mo Mo N Mo Mo N Mo Mo N Mo Mo N Mo Mo N Mo Mo N Mo Mo N Mo Mo N Mo Mo N Mo", "substrate_atoms": 24, "positions_from_the_learned_potential_A": [[5.85, 4.27, 7.24], [2.92, 1.77, 7.23], [4.39, 3.01, 8.46], [1.46, 3.01, 8.46], [5.85, 1.74, 9.66], [2.92, 4.28, 9.67], [2.93, 1.28, 12.13], [0.0, 4.73, 12.13], [1.46, 0.0, 13.32], [4.39, 0.0, 13.32], [2.93, 4.73, 14.52], [0.0, 1.28, 14.52], [0.0, 4.29, 16.95], [2.93, 1.72, 16.95], [4.39, 3.0, 18.14], [1.46, 3.0, 18.14], [0.0, 1.72, 19.34], [2.93, 4.29, 19.34], [2.99, 1.0, 21.86], [0.06, 4.92, 21.65], [1.36, 0.06, 23.14], [4.57, 6.0, 23.14], [3.0, 3.87, 23.96], [0.05, 2.08, 23.32], [3.02, 0.79, 35.65], [4.38, 2.4, 35.97], [2.93, 3.88, 35.62], [1.49, 2.35, 33.9], [2.93, 0.85, 33.63], [1.45, 5.38, 33.77], [2.95, 3.85, 31.61], [1.48, 2.35, 31.78], [2.94, 0.85, 31.53], [4.41, 2.36, 29.79], [2.95, 3.86, 29.52], [4.41, 5.36, 29.7], [2.92, 0.87, 27.48], [4.39, 2.35, 27.69], [2.99, 3.9, 27.43], [1.43, 2.36, 25.6], [3.01, 0.97, 25.41], [1.63, 5.39, 25.58], [0.09, 3.8, 35.65], [1.45, 5.4, 35.97], [0.0, 0.88, 35.62], [4.41, 5.36, 33.9], [0.0, 3.86, 33.63], [4.38, 2.38, 33.77], [0.03, 0.84, 31.61], [4.4, 5.36, 31.78], [0.02, 3.86, 31.53], [1.47, 5.35, 29.79], [0.02, 0.85, 29.54], [1.48, 2.37, 29.69], [0.03, 3.84, 27.54], [1.48, 5.36, 27.71], [0.06, 0.89, 27.43], [4.4, 5.4, 25.61], [0.08, 3.98, 25.49], [4.52, 2.43, 25.61]], "relaxed_positions_A": [[5.85, 4.27, 7.24], [2.92, 1.77, 7.23], [4.39, 3.01, 8.46], [1.46, 3.01, 8.46], [5.85, 1.74, 9.66], [2.92, 4.28, 9.67], [2.93, 1.28, 12.13], [0.0, 4.73, 12.13], [1.46, 0.0, 13.32], [4.39, 0.0, 13.32], [2.93, 4.73, 14.52], [0.0, 1.28, 14.52], [0.0, 4.29, 16.95], [2.93, 1.72, 16.95], [4.39, 3.0, 18.14], [1.46, 3.0, 18.14], [0.0, 1.72, 19.34], [2.93, 4.29, 19.34], [2.95, 0.97, 21.83], [0.02, 4.89, 21.65], [1.32, 0.05, 23.12], [4.53, 5.99, 23.14], [2.95, 3.84, 23.92], [0.01, 2.06, 23.37], [3.04, 0.87, 35.68], [4.4, 2.47, 36.0], [2.95, 3.95, 35.66], [1.51, 2.42, 33.94], [2.95, 0.92, 33.67], [1.47, 5.45, 33.81], [2.97, 3.92, 31.65], [1.5, 2.42, 31.82], [2.96, 0.92, 31.56], [4.43, 2.43, 29.84], [2.96, 3.93, 29.54], [4.43, 5.43, 29.69], [2.94, 0.94, 27.51], [4.43, 2.41, 27.72], [2.95, 3.91, 27.44], [1.46, 2.42, 25.67], [2.96, 0.97, 25.42], [1.58, 5.41, 25.59], [0.12, 3.87, 35.68], [1.47, 5.47, 36.0], [0.02, 0.95, 35.66], [4.43, 5.43, 33.94], [0.02, 3.93, 33.67], [4.4, 2.45, 33.81], [0.05, 0.91, 31.65], [4.42, 5.43, 31.82], [0.04, 3.93, 31.56], [1.5, 5.43, 29.85], [0.03, 0.93, 29.54], [1.48, 2.44, 29.68], [0.06, 3.93, 27.63], [1.51, 5.44, 27.75], [0.03, 0.91, 27.42], [4.4, 5.44, 25.65], [0.03, 3.98, 25.59], [4.41, 2.45, 25.63]], "largest_force_eV_per_A": 0.058}, "run_times": ["structure search with the learned potential PET-MAD and D3 (60 atoms): 167 s on 16 vCPUs (AMD EPYC).", "r²SCAN+rVV10 potentials and edges of a bulk crystal in our DFT code (6 atoms): 6 s on 16 vCPUs (AMD EPYC).", "HSE06 band edges of a bulk crystal in our DFT code (6 atoms): 11 s on 16 vCPUs (AMD EPYC).", "r²SCAN+rVV10 relaxation of a slab in our DFT code, 3 runs (24 to 60 atoms): 20 to 265 s each on 16 vCPUs (Intel Xeon).", "r²SCAN+rVV10 single point of a slab in our DFT code, 3 runs (24 to 60 atoms): 45 to 89 s each on 16 vCPUs (Intel Xeon)."]}